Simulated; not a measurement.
{"material": "Pmmn CuTe(001) on I-42d SiO₂(110)", "family": "metals on semiconductors and insulators", "design": {"substrate": "SiO2 I-42d", "film": "CuTe", "fit": 1}, "method": "One abrupt interface between two stoichiometric slabs in vacuum, at 0 K, with the film strained to the substrate. Indices are on the axes of each space group's standard setting. Each crystal was relaxed beforehand in r²SCAN+rVV10 in VASP. The learned potential PET-MAD ranked its faces and endings, and with D3 chose the arrangement, and but for magnetic metals and some other magnets set the film's thinning and inner displacements and each slab's far face, which DFT holds as they are. r²SCAN+rVV10 in our DFT code (PAW, 480 eV, dipole correction) relaxed up to 6 Å on each side of the interface, and the same atoms of each slab alone, for up to three pairs of endings. The values are those of the pair with the highest work of separation less the cost of its two cuts, which is the potential's less what the bare slabs gain in DFT. That pair's bare substrate is then looked up in a table, made once beforehand, of the slabs that this library's calculations relaxed for the same cut of that face. The lowest in the same cell and on the same k-mesh is taken, unless one on another mesh, or in a smaller cell that tiles this one, is clearly lower. Any with more paired anions is passed over. The table's slab is run as it stands, in this cell and on this k-mesh, and here it's 0.52 J/m² lower than the search's own. So the work of separation, the substrate's bare levels and the dipole are that slab's. The bare film is the search's own, and may not be its lowest. The film is then joined to that slab again, as it is wherever under 0.5 J/m² of work is left. On that build the new cell ends 0.75 J/m² below the first, so it's reported, and its positions from the learned potential are that placing's. The single points of both bare slabs are then that build's too, as are the bulk runs that line the slabs up. HSE06's edges are from an earlier build, and keep the places that they have there against the middle of r²SCAN+rVV10's gap. Band edges are those of the unstrained bulk crystals in HSE06, plus any spin–orbit shift, lined up by the atoms' potentials in each slab's middle, and followed to the interface along any field there.", "check_against_measurements": {"summary": "The barriers were compared with published measurements on 249 pairs, whatever face was measured and with a pair's two barriers related by its measured gap, and were 0.45 eV off for electrons and 0.53 for holes (root mean square), with the largest misses on wide gaps. Their differences between two substrates under one metal beat predicting none, though for electrons only narrowly without the gaps of over 5 eV, but those between two metals on one substrate didn't: they were 0.44 eV off against 0.38, though 70% of those measured at 0.2 eV or more had the right sign. The works were compared with those of 62 pairs, mostly from liquid drops on ceramics or glass and then raised by 28% (the median by which the solid metals' calculated surface energies exceed their liquids' measured surface tensions), and were 0.76 J/m² too high on average, most of all on nitrides, SiC and diamond, and their differences were worse than predicting none (1.04 against 0.54 J/m²). The dipole is unchecked. Where two metals' barriers were calculated to differ by 0.65 eV or more, the measured difference was typically a third of that, so a ranking of metals is the calculation's, and may not hold in real contacts. The 25 electron barriers that were calculated at 0.6 eV or less, with 1.5 eV or more for holes, were 0.5 eV too low on average. About a fifth of the library was added after this comparison: most of its magnets, ordered alloys and semimetals, every crystal of over 24 atoms, and those with Pr, Nd or a noble gas. Eleven electron barriers with those metals, seven of them Cr's, were then 0.77 eV off, or 0.43 without Cr on BN, which was 2.2 eV too low. Three more were stopped unfinished.", "properties": {"electron barrier": {"bar": "missed, with an error in a change of substrate of 0.63 eV, against a bar of 0.40 and 1.31 for predicting no change", "least_change_taken_as_resolved": "0.65 eV"}, "hole barrier": {"bar": "missed, with an error in a change of substrate of 0.80 eV, against a bar of 0.40 and 1.71 for predicting no change", "least_change_taken_as_resolved": "0.8 eV"}}, "failed": {"a barrier's change between two metals on one substrate": "an error of 0.44 eV, against a bar of 0.40 and 0.38 for predicting no change", "work of separation": "an error in a change of 1.04 J/m², against a bar of 0.45 and 0.54 for predicting no change"}}, "known_limit": "Against measurements of liquid metals on crystals with a gap, this method's works of separation did worse than predicting no change. They are those of ideal, clean faces, and can be many times the measured ones, above all on diamond, SiC and nitrides. Our DFT code often warns that a k-mesh, which is shifted off Γ, lacks the crystal's symmetry. For 107 bulk crystals with that warning, the HSE06 gaps were within 0.1 eV of VASP's. Its effect on the slabs is untested.", "warnings": ["Nothing tests how far the two crystals would react in time, or whether this interface could be grown. Other faces, endings or oxygen contents can give very different values."], "caution": "Some of these results are doubtful; see the notes after them.", "substrate": {"formula": "SiO2", "space_group": "I-42d", "lattice_lengths_A": [4.886, 4.886, 7.298], "face": "(110)", "cells_in_the_ending": 1, "outer_planes_before_relaxing": "O, Si at 0.5 Å, O at 1.0 Å, O at 1.7 Å", "on_the_relaxed_bare_face": "each element's outermost atom lies at a depth of 0.0 Å for O and 1.1 Å for Si", "hse06_gap_eV": 7.83, "r2scan_rvv10_gap_without_spin_orbit_coupling_eV": 6.54, "spin_orbit_coupling_included": false, "bare_ionisation_energy_eV": 9.75, "bare_electron_affinity_eV": 1.93}, "film": {"formula": "CuTe", "space_group": "Pmmn", "lattice_lengths_A": [3.195, 3.984, 7.101], "face": "(001)", "cells_in_the_ending": 1, "outer_planes_before_relaxing": "Te, Cu at 1.7 Å, Cu at 2.2 Å", "on_the_relaxed_bare_face": "each element's outermost atom lies at a depth of 0.0 Å for Te and 1.7 Å for Cu", "note": "The lattice lengths are the unstrained crystal's, and the bare levels the strained film's.", "bare_work_function_eV": 4.58}, "fit": "8 cells of CuTe(001) on 4 of SiO₂(110), with [1-10] along [1-11], in 100.8 Å² and 196 atoms; the film is strained by +1.1% and −2.1% in the plane and +0.4% along its normal", "values": {"electron_barrier_eV": 2.58, "hole_barrier_eV": 5.25, "work_of_separation_J_per_m2": null, "shortest_distance_across_A": 3.24, "interface_dipole_eV": 0.08}, "standard_errors": {}, "definitions": {"electron_barrier_eV": "The substrate's conduction edge less the Fermi level.", "hole_barrier_eV": "The Fermi level less the substrate's valence edge.", "work_of_separation_J_per_m2": "The energy to part the interface into two relaxed slabs, with the film still strained.", "shortest_distance_across_A": "The shortest distance between an atom of the substrate and one of the film.", "interface_dipole_eV": "How far joining raises the film's levels against the substrate's, from where a common vacuum level puts them."}, "search": ["SiO₂ ends, before relaxing and in one cell of its face, in O, Si at 0.5 Å, O at 1.0 Å, O at 1.7 Å", "CuTe ends, before relaxing and in one cell of its face, in Te, Cu at 1.7 Å, Cu at 2.2 Å"], "other_endings": [], "bonding": "shortest distance across 3.24 Å (Te–O, the film's atom first); contacts within 1.17 times their covalent radii and 0.7 Å of both atoms' shortest: none", "structure": {"cell_A": [[5.025, 0.0, 0.0], [-1.099, 20.07, 0.0], [0.0, 0.0, 46.08]], "symbols": "O Si O O Si O O Si O O Si O O Si O O Si O O Si O O Si O O Si O O Si O O Si O O Si O O Si O O Si O O Si O O Si O O Si O O Si O O Si O O Si O O Si O O Si O O Si O O Si O O Si O O Si O O Si O O Si O O Si O O Si O O Si O O Si O O Si O O Si O O Si O O Si O O Si O O Si O O Si O O Si O O Si O O Si O O Si O O Si O Te Cu Cu Te Te Cu Cu Te Te Cu Cu Te Te Cu Cu Te Te Cu Cu Te Te Cu Cu Te Te Cu Cu Te Te Cu Cu Te Te Cu Cu Te Te Cu Cu Te Te Cu Cu Te Te Cu Cu Te Te Cu Cu Te Te Cu Cu Te Te Cu Cu Te Te Cu Cu Te", "substrate_atoms": 132, "positions_from_the_learned_potential_A": [[0.73, 2.08, 6.89], [1.91, 2.48, 7.75], [2.5, 3.94, 8.03], [2.73, 1.49, 8.72], [1.43, 20.04, 9.24], [0.75, 4.74, 9.77], [3.26, 4.74, 10.47], [-1.09, 20.07, 10.99], [0.19, 1.53, 11.48], [0.05, 4.03, 12.23], [-0.14, 2.51, 12.72], [3.38, 2.24, 13.21], [0.86, 2.24, 13.96], [2.38, 2.51, 14.45], [2.56, 4.03, 14.94], [2.7, 1.53, 15.69], [2.51, 0.0, 16.18], [0.73, 4.75, 16.67], [3.24, 4.75, 17.41], [0.0, 0.0, 17.9], [0.19, 1.53, 18.4], [0.05, 4.03, 19.14], [-0.14, 2.51, 19.63], [3.37, 2.21, 20.07], [0.88, 2.19, 20.79], [2.37, 2.37, 21.31], [2.58, 3.83, 21.94], [2.62, 1.24, 22.39], [1.44, 20.06, 23.36], [1.19, 4.47, 24.16], [3.71, 4.46, 24.25], [-0.02, 1.11, 24.39], [-0.06, 2.27, 23.2], [0.45, 7.1, 6.89], [1.63, 7.49, 7.75], [2.22, 8.96, 8.03], [2.46, 6.5, 8.72], [2.25, 4.99, 9.24], [0.48, 9.76, 9.77], [2.99, 9.75, 10.47], [-0.26, 5.02, 10.99], [-0.09, 6.55, 11.48], [-0.22, 9.05, 12.23], [4.61, 7.53, 12.72], [3.1, 7.26, 13.21], [0.59, 7.26, 13.96], [2.1, 7.53, 14.45], [2.29, 9.05, 14.94], [2.43, 6.54, 15.69], [2.24, 5.02, 16.18], [0.45, 9.76, 16.67], [2.96, 9.76, 17.41], [-0.27, 5.02, 17.9], [-0.09, 6.54, 18.4], [-0.22, 9.05, 19.14], [4.61, 7.53, 19.63], [3.15, 7.34, 20.3], [0.64, 7.22, 20.85], [2.09, 7.38, 21.54], [2.14, 8.73, 22.42], [2.43, 6.26, 22.65], [2.48, 4.77, 23.24], [0.64, 10.1, 24.23], [3.17, 10.19, 24.45], [-0.05, 3.48, 24.32], [-0.61, 12.3, 23.2], [0.18, 12.11, 6.89], [1.36, 12.51, 7.75], [1.95, 13.98, 8.03], [2.18, 11.52, 8.72], [1.98, 10.01, 9.24], [0.2, 14.78, 9.77], [2.72, 14.77, 10.47], [-0.54, 10.03, 10.99], [-0.36, 11.56, 11.48], [-0.5, 14.07, 12.23], [4.34, 12.54, 12.72], [2.83, 12.27, 13.21], [0.31, 12.27, 13.96], [1.83, 12.54, 14.45], [2.01, 14.07, 14.94], [2.15, 11.56, 15.69], [1.96, 10.03, 16.18], [0.18, 14.78, 16.67], [2.69, 14.78, 17.41], [-0.55, 10.03, 17.9], [-0.36, 11.56, 18.4], [-0.5, 14.07, 19.14], [4.34, 12.54, 19.63], [2.82, 12.25, 20.07], [0.33, 12.23, 20.79], [1.82, 12.41, 21.31], [2.03, 13.86, 21.94], [2.07, 11.28, 22.39], [1.99, 10.02, 23.36], [0.64, 14.51, 24.16], [3.16, 14.49, 24.25], [-0.57, 11.15, 24.39], [-0.51, 12.37, 25.53], [-0.1, 17.13, 6.89], [1.08, 17.53, 7.75], [1.67, 19.0, 8.03], [1.91, 16.54, 8.72], [1.7, 15.02, 9.24], [-0.07, 19.79, 9.77], [2.44, 19.79, 10.47], [-0.81, 15.05, 10.99], [-0.64, 16.58, 11.48], [-0.77, 19.09, 12.23], [4.06, 17.56, 12.72], [2.55, 17.29, 13.21], [0.04, 17.29, 13.96], [1.55, 17.56, 14.45], [1.74, 19.09, 14.94], [1.88, 16.58, 15.69], [1.69, 15.05, 16.18], [-0.1, 19.8, 16.67], [2.41, 19.8, 17.41], [4.2, 15.05, 17.9], [-0.64, 16.58, 18.4], [-0.77, 19.09, 19.14], [4.06, 17.56, 19.63], [2.6, 17.38, 20.3], [0.09, 17.26, 20.85], [1.54, 17.42, 21.54], [1.59, 18.77, 22.42], [1.88, 16.29, 22.65], [1.93, 14.8, 23.24], [1.19, 0.06, 24.23], [3.72, 0.16, 24.45], [-0.6, 13.52, 24.32], [0.04, 2.34, 25.53], [2.9, 8.72, 39.19], [4.4, 9.98, 37.49], [3.91, 7.48, 37.02], [0.39, 8.73, 35.33], [2.9, 8.72, 32.14], [4.4, 9.98, 30.46], [3.91, 7.47, 29.98], [0.38, 8.72, 28.3], [0.88, 11.23, 39.19], [2.38, 12.49, 37.49], [1.89, 9.99, 37.02], [3.39, 11.24, 35.33], [0.88, 11.23, 32.14], [2.38, 12.48, 30.46], [1.89, 9.98, 29.98], [3.39, 11.23, 28.3], [3.88, 13.74, 39.19], [0.35, 15.0, 37.49], [-0.13, 12.5, 37.02], [1.37, 13.75, 35.33], [3.88, 13.74, 32.14], [0.35, 14.99, 30.46], [-0.14, 12.48, 29.98], [1.37, 13.74, 28.3], [1.86, 16.25, 39.19], [3.36, 17.51, 37.49], [2.87, 15.0, 37.02], [-0.65, 16.25, 35.33], [1.86, 16.25, 32.14], [3.36, 17.5, 30.46], [2.87, 14.99, 29.98], [-0.66, 16.25, 28.3], [-0.16, 18.76, 39.19], [1.34, 20.02, 37.49], [0.85, 17.51, 37.02], [2.35, 18.76, 35.33], [-0.17, 18.76, 32.14], [1.34, 20.01, 30.46], [0.85, 17.5, 29.98], [2.35, 18.76, 28.3], [3.94, 1.2, 39.19], [0.41, 2.45, 37.49], [3.85, 20.02, 37.02], [1.43, 1.2, 35.33], [3.94, 1.2, 32.14], [0.41, 2.45, 30.46], [3.85, 20.01, 29.98], [1.42, 1.19, 28.3], [1.92, 3.71, 39.19], [3.42, 4.96, 37.49], [2.93, 2.46, 37.02], [4.43, 3.71, 35.33], [1.92, 3.7, 32.14], [3.42, 4.96, 30.46], [2.93, 2.45, 29.98], [4.43, 3.7, 28.3], [-0.11, 6.21, 39.19], [1.39, 7.47, 37.49], [0.91, 4.97, 37.02], [2.41, 6.22, 35.33], [-0.11, 6.21, 32.14], [1.39, 7.47, 30.46], [0.9, 4.96, 29.98], [2.41, 6.21, 28.3]], "relaxed_positions_A": [[0.73, 2.08, 6.89], [1.91, 2.48, 7.75], [2.5, 3.94, 8.03], [2.73, 1.49, 8.72], [1.43, 20.04, 9.24], [0.75, 4.74, 9.77], [3.26, 4.74, 10.47], [-1.09, 20.07, 10.99], [0.19, 1.53, 11.48], [0.05, 4.03, 12.23], [-0.14, 2.51, 12.72], [3.38, 2.24, 13.21], [0.86, 2.24, 13.96], [2.38, 2.51, 14.45], [2.56, 4.03, 14.94], [2.7, 1.53, 15.69], [2.51, 0.0, 16.18], [0.73, 4.75, 16.67], [3.24, 4.75, 17.41], [0.0, 0.0, 17.9], [0.19, 1.53, 18.4], [0.05, 4.03, 19.14], [-0.14, 2.51, 19.63], [3.38, 2.21, 20.07], [0.89, 2.19, 20.79], [2.38, 2.38, 21.31], [2.59, 3.85, 21.93], [2.63, 1.27, 22.41], [1.45, 20.06, 23.35], [1.32, 4.39, 24.23], [3.83, 4.53, 24.16], [-0.01, 1.1, 24.37], [-0.02, 2.26, 23.18], [0.45, 7.1, 6.89], [1.63, 7.49, 7.75], [2.22, 8.96, 8.03], [2.46, 6.5, 8.72], [2.25, 4.99, 9.24], [0.48, 9.76, 9.77], [2.99, 9.75, 10.47], [-0.26, 5.02, 10.99], [-0.09, 6.55, 11.48], [-0.22, 9.05, 12.23], [4.61, 7.53, 12.72], [3.1, 7.26, 13.21], [0.59, 7.26, 13.96], [2.1, 7.53, 14.45], [2.29, 9.05, 14.94], [2.43, 6.54, 15.69], [2.24, 5.02, 16.18], [0.45, 9.76, 16.67], [2.96, 9.76, 17.41], [-0.27, 5.02, 17.9], [-0.09, 6.54, 18.4], [-0.22, 9.05, 19.14], [4.61, 7.53, 19.63], [3.15, 7.34, 20.31], [0.64, 7.23, 20.85], [2.09, 7.39, 21.54], [2.14, 8.75, 22.41], [2.4, 6.27, 22.67], [2.53, 4.78, 23.24], [0.68, 10.12, 24.26], [3.22, 10.19, 24.44], [0.01, 3.48, 24.3], [-0.56, 12.32, 23.2], [0.18, 12.11, 6.89], [1.36, 12.51, 7.75], [1.95, 13.98, 8.03], [2.18, 11.52, 8.72], [1.98, 10.01, 9.24], [0.2, 14.78, 9.77], [2.72, 14.77, 10.47], [-0.54, 10.03, 10.99], [-0.36, 11.56, 11.48], [-0.5, 14.07, 12.23], [4.34, 12.54, 12.72], [2.83, 12.27, 13.21], [0.31, 12.27, 13.96], [1.83, 12.54, 14.45], [2.01, 14.07, 14.94], [2.15, 11.56, 15.69], [1.96, 10.03, 16.18], [0.18, 14.78, 16.67], [2.69, 14.78, 17.41], [-0.55, 10.03, 17.9], [-0.36, 11.56, 18.4], [-0.5, 14.07, 19.14], [4.34, 12.54, 19.63], [2.82, 12.26, 20.07], [0.34, 12.23, 20.79], [1.83, 12.42, 21.31], [2.03, 13.88, 21.94], [2.09, 11.3, 22.4], [2.02, 10.04, 23.36], [0.76, 14.47, 24.23], [3.27, 14.57, 24.18], [-0.53, 11.16, 24.4], [-0.5, 12.39, 25.53], [-0.1, 17.13, 6.89], [1.08, 17.53, 7.75], [1.67, 19.0, 8.03], [1.91, 16.54, 8.72], [1.7, 15.02, 9.24], [-0.07, 19.79, 9.77], [2.44, 19.79, 10.47], [-0.81, 15.05, 10.99], [-0.64, 16.58, 11.48], [-0.77, 19.09, 12.23], [4.06, 17.56, 12.72], [2.55, 17.29, 13.21], [0.04, 17.29, 13.96], [1.55, 17.56, 14.45], [1.74, 19.09, 14.94], [1.88, 16.58, 15.69], [1.69, 15.05, 16.18], [-0.1, 19.8, 16.67], [2.41, 19.8, 17.41], [4.2, 15.05, 17.9], [-0.64, 16.58, 18.4], [-0.77, 19.09, 19.14], [4.06, 17.56, 19.63], [2.6, 17.37, 20.29], [0.08, 17.25, 20.85], [1.54, 17.42, 21.53], [1.58, 18.79, 22.38], [1.87, 16.31, 22.65], [1.99, 14.82, 23.24], [1.21, 0.06, 24.24], [3.74, 0.13, 24.43], [-0.53, 13.54, 24.32], [0.01, 2.32, 25.51], [2.89, 8.72, 39.3], [4.39, 9.97, 37.61], [3.91, 7.47, 37.13], [0.38, 8.72, 35.45], [2.88, 8.72, 32.16], [4.37, 9.98, 30.48], [3.89, 7.47, 30.0], [0.37, 8.72, 28.31], [0.87, 11.22, 39.3], [2.37, 12.48, 37.61], [1.88, 9.98, 37.13], [3.39, 11.23, 35.45], [0.85, 11.24, 32.15], [2.36, 12.49, 30.47], [1.86, 9.97, 30.01], [3.34, 11.2, 28.32], [3.88, 13.73, 39.3], [0.35, 14.99, 37.61], [-0.14, 12.49, 37.13], [1.36, 13.74, 35.45], [3.88, 13.75, 32.12], [0.36, 14.99, 30.43], [-0.15, 12.48, 29.96], [1.36, 13.71, 28.27], [1.85, 16.24, 39.3], [3.35, 17.5, 37.61], [2.86, 15.0, 37.13], [-0.66, 16.25, 35.45], [1.86, 16.25, 32.1], [3.37, 17.49, 30.42], [2.87, 14.99, 29.93], [-0.65, 16.24, 28.25], [-0.17, 18.75, 39.3], [1.33, 20.01, 37.61], [0.84, 17.5, 37.13], [2.35, 18.76, 35.45], [-0.15, 18.73, 32.12], [1.35, 20.0, 30.45], [0.86, 17.49, 29.93], [2.37, 18.77, 28.27], [3.93, 1.19, 39.3], [0.41, 2.45, 37.61], [3.85, 20.01, 37.13], [1.42, 1.19, 35.45], [3.95, 1.16, 32.15], [0.43, 2.44, 30.5], [3.86, 20.01, 29.97], [1.46, 1.21, 28.32], [1.91, 3.7, 39.3], [3.41, 4.96, 37.61], [2.92, 2.45, 37.13], [4.43, 3.7, 35.45], [1.92, 3.71, 32.17], [3.42, 4.97, 30.5], [2.94, 2.45, 30.03], [4.43, 3.73, 28.36], [-0.11, 6.21, 39.3], [1.39, 7.46, 37.61], [0.9, 4.96, 37.13], [2.4, 6.21, 35.45], [-0.12, 6.23, 32.17], [1.38, 7.47, 30.48], [0.91, 4.97, 30.03], [2.39, 6.21, 28.32]], "largest_force_eV_per_A": 0.028}, "notes_on_the_results": {"warnings": ["The joined cell has rearranged, moving an atom of O in SiO₂ by 2.8 Å, and another search could end elsewhere.", "Alone, the slab of SiO₂ has rearranged, moving an atom of O by 2.7 Å, much as in the joined cell. Its bare levels are that slab's, and the work is measured against it.", "The comparison with measurements had each search's own bare slabs and joined cell, so it doesn't test a work that is found this way."], "why_null": "Values of work_of_separation_J_per_m2 that aren't known to be sound are left out."}, "run_times": ["structure search with the learned potential PET-MAD and D3 (196 atoms): 618 s on 16 vCPUs (AMD EPYC).", "r²SCAN+rVV10 potentials and edges of a bulk crystal in our DFT code (6 atoms): 6 s on 16 vCPUs (AMD EPYC).", "HSE06 band edges of a bulk crystal in our DFT code (6 atoms): 8 s on 16 vCPUs (AMD EPYC).", "r²SCAN+rVV10 relaxation of a slab in our DFT code, 3 runs (64 to 196 atoms): 127 to 2,109 s each on 16 vCPUs (AMD EPYC, Intel Xeon).", "r²SCAN+rVV10 single point of a slab in our DFT code, 3 runs (64 to 196 atoms): 101 to 409 s each on 16 vCPUs (Intel Xeon).", "r²SCAN+rVV10 single point of the table's slab in our DFT code (132 atoms): 70 s on 16 vCPUs (Intel Xeon).", "r²SCAN+rVV10 single point of a slab in our DFT code, 2 runs (196 atoms): 208 to 536 s each on 32 vCPUs (AMD EPYC, Intel Xeon).", "r²SCAN+rVV10 single point of a slab in our DFT code (132 atoms): 37 s on 16 vCPUs (AMD EPYC).", "r²SCAN+rVV10 single point of a slab in our DFT code (64 atoms): 218 s on 8 vCPUs (Intel Xeon).", "potentials and band edges of a bulk crystal in our DFT code, in r²SCAN+rVV10 (6 atoms): 9 s on 16 vCPUs (AMD EPYC).", "search of a film's placings with the learned potential PET-MAD and D3 (196 atoms): 118 s on 16 vCPUs (AMD EPYC).", "r²SCAN+rVV10 relaxation of a slab in our DFT code (196 atoms): 318 s on 32 vCPUs (AMD EPYC).", "HSE06 band edges of SiO₂, at listed points and over the zone, in our DFT code (6 atoms): 9 s on 16 vCPUs (AMD EPYC)."]}